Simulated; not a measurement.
{"material": "I-42d ZnGeP₂(101) on R3m BaTiO₃(11-20)", "family": "junctions of semiconductors and insulators", "design": {"substrate": "BaTiO3 R3m", "film": "ZnGeP2", "fit": 1}, "method": "One abrupt interface between two stoichiometric slabs in vacuum, at 0 K, with the film strained to the substrate. Indices are on the axes of each space group's standard setting. Each crystal was relaxed beforehand in r²SCAN+rVV10 in VASP. The learned potential PET-MAD ranked its faces and endings, and with D3 chose the arrangement, and but for magnetic metals and some other magnets set the film's thinning and inner displacements and each slab's far face, which DFT holds as they are. r²SCAN+rVV10 in our DFT code (PAW, 480 eV, dipole correction) relaxed up to 6 Å on each side of the interface, and the same atoms of each slab alone, for up to three pairs of endings. The values are those of the pair with the highest work of separation less the cost of its two cuts, which is the potential's less what the bare slabs gain in DFT. Band edges are those of the unstrained bulk crystals in HSE06, plus any spin–orbit shift from r²SCAN in VASP, lined up by the atoms' potentials in each slab's middle, and followed to the interface along any field there.", "check_against_measurements": {"summary": "The valence offsets were compared with published measurements on 103 pairs, whatever face was measured, and the conduction offsets on 40, many of them derived from measured gaps. They were 0.91 and 0.93 eV off (root mean square). Half of the valence offsets were within 0.38 eV, but 19 missed by over 1 eV, and the worst by 3.9 eV. Sorted afterwards, those with a face that is said to be made neutral by a partly filled plane, or with a warning of a field, did no better than predicting no change, and those with a gap of over 6 eV were about 1.2 eV off. The work and the dipole are unchecked. About a fifth of the library was added after this comparison: most of its magnets, ordered alloys and semimetals, every crystal of over 24 atoms, and those with Pr, Nd or a noble gas.", "properties": {"valence offset": {"bar": "missed, with a mean error in a change of 0.92 eV, against a bar of 0.35 and 1.76 for predicting no change", "least_change_taken_as_resolved": "0.95 eV"}, "conduction offset": {"bar": "missed, with a mean error in a change of 0.70 eV, against a bar of 0.35 and 1.42 for predicting no change", "least_change_taken_as_resolved": "0.95 eV"}}}, "known_limit": "Our DFT code often warns that a k-mesh, which is shifted off Γ, lacks the crystal's symmetry. For 107 bulk crystals with that warning, the HSE06 gaps were within 0.1 eV of VASP's. Its effect on the slabs is untested.", "warnings": ["Nothing tests how far the two crystals would react in time, or whether this interface could be grown. Other faces, endings or oxygen contents can give very different values."], "caution": "Some of these results are doubtful; see the notes after them.", "substrate": {"formula": "BaTiO3", "space_group": "R3m", "lattice_lengths_A": [5.654, 5.654, 6.944], "face": "(11-20)", "cells_in_the_ending": 1, "outer_planes_before_relaxing": "O, BaTiO at 1.4 Å, O₂ at 2.8 Å (the cut goes through a plane of O₂, and leaves it partly filled, with O)", "on_the_relaxed_bare_face": "each element's outermost atom lies at a depth of 0.0 Å for O, 1.0 Å for Ba and 1.2 Å for Ti", "hse06_gap_eV": 3.67, "r2scan_rvv10_gap_without_spin_orbit_coupling_eV": 2.6, "spin_orbit_coupling_included": true, "bare_ionisation_energy_eV": 7.01, "bare_electron_affinity_eV": 3.35}, "film": {"formula": "ZnGeP2", "space_group": "I-42d", "lattice_lengths_A": [5.432, 5.432, 10.681], "face": "(101)", "cells_in_the_ending": 2, "outer_planes_before_relaxing": "P, Zn₂ at 0.6 Å, P₂ at 1.2 Å, Ge₂ at 1.8 Å", "on_the_relaxed_bare_face": "each element's outermost atom lies at a depth of 0.0 Å for P, 0.8 Å for Zn and 1.4 Å for Ge", "note": "The lattice lengths are the unstrained crystal's, and the bare levels the strained film's.", "hse06_gap_eV": 1.87, "r2scan_rvv10_gap_without_spin_orbit_coupling_eV": 1.39, "spin_orbit_coupling_included": true, "bare_ionisation_energy_eV": 5.34, "bare_electron_affinity_eV": 3.47}, "fit": "2 cells of ZnGeP₂(101) on 3 of BaTiO₃(11-20), with [010] along [1-102], in 68.0 Å² and 185 atoms; the film is strained by +4.3% and +0.2% in the plane and −1.6% along its normal", "values": {"valence_offset_eV": 2.67, "conduction_offset_eV": 0.87, "work_of_separation_J_per_m2": 0.94, "shortest_distance_across_A": 1.92, "interface_dipole_eV": 0.99, "alignment": "staggered (type II), with the lower conduction edge in BaTiO₃ and the higher valence edge in ZnGeP₂"}, "standard_errors": {"work_of_separation_J_per_m2": 0.1, "valence_offset_eV": 0.12, "conduction_offset_eV": 0.12, "interface_dipole_eV": 0.01, "shortest_distance_across_A": 0.01}, "definitions": {"valence_offset_eV": "The film's valence edge less the substrate's.", "conduction_offset_eV": "The film's conduction edge less the substrate's.", "work_of_separation_J_per_m2": "The energy to part the interface into two relaxed slabs, with the film still strained.", "shortest_distance_across_A": "The shortest distance between an atom of the substrate and one of the film.", "interface_dipole_eV": "How far joining raises the film's levels against the substrate's, from where a common vacuum level puts them.", "standard_errors": "Rough allowances for tied endings, a field in a slab, charge in r²SCAN's bands or a semimetal's gap on the k-mesh. They aren't statistical, and leave out the method's own error."}, "search": ["the learned potential PET-MAD, with D3's dispersion, relaxed 32 placings of 2 pairs of endings, and has a work of separation of 0.96 J/m² for this one", "BaTiO₃ ends, before relaxing and in one cell of its face, in O, BaTiO at 1.4 Å, O₂ at 2.8 Å (the cut goes through a plane of O₂, and leaves it partly filled, with O)", "ZnGeP₂(101) is made neutral by a partly filled outer plane, and ends, before relaxing and in 2 cells of its face, in P, Zn₂ at 0.6 Å, P₂ at 1.2 Å, Ge₂ at 1.8 Å"], "other_endings": ["in the same DFT with ZnGeP₂ ending in Zn, P at 0.6 Å, Zn at 1.2 Å, P₂ at 1.8 Å, which ranks 0.01 J/m² behind: valence offset +2.42 eV, conduction offset +0.62 eV, dipole +0.98 eV and work of separation 0.74 J/m², with a bare ionisation energy of 5.57 eV for ZnGeP₂ and Zn–O nearest across (its joined cell's furthest atom, of Zn, moved 1.03 Å)", "another pair of endings ties with the first, in this ranking or in the potential's alone, so its values could have come first"], "bonding": "shortest distance across 1.92 Å (Zn–O, the film's atom first); contacts within 1.17 times their covalent radii and 0.7 Å of both atoms' shortest: Zn–O 2.9 per nm² at 1.92–1.95 Å, P–Ti 1.5 per nm² at 2.83 Å, P–Ba 2.9 per nm² at 3.28–3.38 Å", "structure": {"cell_A": [[0.015, 5.664, 0.0], [-12.005, 0.0, 0.0], [0.0, 0.0, 57.6]], "symbols": "O Ba Ti O O O Ba Ti O O O Ba Ti O O O Ba Ti O O O Ba Ti O O O Ba Ti O O O Ba Ti O O O Ba Ti O O O Ba Ti O O O Ba Ti O O O Ba Ti O O O Ba Ti O O O Ba Ti O O O Ba Ti O O O Ba Ti O O O Ba Ti O O O Ba Ti O O O Ba Ti O O O Ba Ti O O O Ba Ti O O O Ba Ti O O P Zn Zn P P Ge Ge P P Ge Ge P P Zn Zn P P Zn Zn P P Ge Ge P P Ge Ge P P Zn Zn P P Zn Zn P P Ge Ge P P Ge Ge P P Zn Zn P P Zn Zn P P Ge Ge P P Ge Ge P P Zn Zn P P Zn Zn P P Ge Ge P P Ge Ge P P Zn Zn P", "substrate_atoms": 105, "positions_from_the_learned_potential_A": [[-6.03, 4.23, 6.87], [-4.01, 5.64, 7.9], [-6.0, 3.03, 8.13], [-4.04, 2.67, 8.05], [-6.03, 4.16, 9.54], [-6.05, 1.24, 9.39], [-4.0, 2.82, 10.9], [-5.95, 0.08, 10.85], [-4.06, 5.61, 10.85], [-6.04, 1.34, 12.27], [-6.03, 4.17, 12.3], [-3.99, 5.66, 13.7], [-5.96, 2.89, 13.7], [-4.06, 2.77, 13.7], [-6.03, 4.17, 15.09], [-6.04, 1.34, 15.13], [-4.0, 2.83, 16.53], [-5.96, 0.05, 16.53], [-4.05, 5.6, 16.53], [-6.04, 1.34, 17.92], [-6.03, 4.17, 17.96], [-3.99, 5.66, 19.35], [-5.96, 2.89, 19.35], [-4.06, 2.77, 19.35], [-6.04, 4.15, 20.73], [-6.05, 1.32, 20.83], [-4.02, 2.8, 22.14], [-5.94, 0.03, 22.23], [-4.06, 5.59, 22.22], [-6.06, 1.2, 23.67], [-6.03, 4.09, 23.51], [-4.04, 5.64, 25.11], [-5.96, 2.94, 24.97], [-4.01, 2.71, 24.93], [-6.07, 4.22, 26.16], [-2.03, 4.23, 6.87], [-0.0, 5.64, 7.9], [-2.0, 3.03, 8.13], [-0.04, 2.67, 8.05], [-2.03, 4.16, 9.54], [-2.04, 1.24, 9.39], [0.0, 2.82, 10.9], [-1.94, 0.08, 10.85], [-0.06, 5.61, 10.85], [-2.04, 1.34, 12.27], [-2.03, 4.17, 12.3], [0.01, 5.66, 13.7], [-1.95, 2.89, 13.7], [-0.06, 2.77, 13.7], [-2.03, 4.17, 15.09], [-2.04, 1.34, 15.13], [0.0, 2.83, 16.53], [-1.96, 0.05, 16.53], [-0.05, 5.6, 16.53], [-2.04, 1.34, 17.92], [-2.03, 4.17, 17.96], [0.01, 5.66, 19.35], [-1.95, 2.89, 19.35], [-0.06, 2.77, 19.35], [-2.03, 4.16, 20.73], [-2.03, 1.34, 20.83], [0.0, 2.81, 22.14], [-1.94, 0.07, 22.2], [-0.06, 5.6, 22.2], [-2.04, 1.23, 23.68], [-2.01, 4.12, 23.5], [-11.95, 5.58, 25.25], [-1.99, 2.97, 24.85], [-0.12, 2.64, 24.98], [-2.04, 4.26, 26.18], [-10.03, 4.23, 6.87], [-8.01, 5.64, 7.9], [-10.0, 3.03, 8.13], [-8.04, 2.67, 8.05], [-10.03, 4.16, 9.54], [-10.05, 1.24, 9.39], [-8.0, 2.82, 10.9], [-9.95, 0.08, 10.85], [-8.06, 5.61, 10.85], [-10.04, 1.34, 12.27], [-10.04, 4.17, 12.3], [-7.99, 5.66, 13.7], [-9.96, 2.89, 13.7], [-8.06, 2.77, 13.7], [-10.04, 4.17, 15.09], [-10.04, 1.34, 15.13], [-8.0, 2.83, 16.53], [-9.97, 0.05, 16.53], [-8.06, 5.6, 16.53], [-10.04, 1.34, 17.92], [-10.04, 4.17, 17.96], [-7.99, 5.66, 19.35], [-9.96, 2.89, 19.35], [-8.06, 2.77, 19.35], [-10.04, 4.16, 20.76], [-10.04, 1.34, 20.84], [-7.97, 2.8, 22.15], [-9.95, 0.04, 22.19], [-8.1, 5.58, 22.23], [-10.08, 1.24, 23.71], [-10.06, 4.17, 23.61], [-8.01, 5.61, 25.27], [-9.95, 2.87, 24.84], [-8.07, 2.65, 24.92], [-10.01, 3.81, 26.39], [-1.79, 4.32, 50.73], [-11.53, 4.86, 49.97], [-5.72, 1.3, 49.84], [-9.43, 3.71, 49.96], [-3.19, 0.35, 49.83], [-7.55, 5.2, 49.32], [-1.78, 2.38, 49.2], [-11.85, 1.09, 48.67], [-5.89, 3.51, 48.66], [-9.95, 2.35, 48.09], [-4.03, 4.83, 47.94], [-8.29, 0.79, 47.41], [-2.24, 3.55, 47.25], [-6.49, 2.17, 46.8], [-0.41, 5.11, 46.87], [-10.64, 3.61, 46.22], [-4.68, 0.69, 46.25], [-8.87, 5.04, 45.62], [-2.9, 2.11, 45.55], [-7.04, 3.62, 45.01], [-1.05, 0.79, 45.01], [-5.25, 5.03, 44.42], [-11.26, 2.19, 44.42], [-9.44, 0.83, 43.83], [-3.43, 3.66, 43.83], [-7.63, 2.19, 43.24], [-1.62, 5.03, 43.24], [-5.84, 0.79, 42.65], [-11.83, 3.62, 42.65], [-4.01, 2.19, 42.05], [-10.0, 5.02, 42.05], [-8.21, 3.58, 41.45], [-2.21, 0.75, 41.45], [-6.4, 5.02, 40.85], [-0.4, 2.19, 40.85], [-4.58, 3.62, 40.24], [-10.59, 0.79, 40.24], [-2.78, 5.03, 39.66], [-8.79, 2.19, 39.66], [-6.98, 0.83, 39.07], [-0.97, 3.66, 39.07], [-5.16, 2.19, 38.47], [-11.16, 5.03, 38.47], [-3.37, 0.79, 37.89], [-9.36, 3.62, 37.89], [-1.54, 2.19, 37.28], [-7.54, 5.02, 37.28], [-5.74, 3.58, 36.68], [-11.75, 0.75, 36.68], [-3.93, 5.02, 36.08], [-9.94, 2.19, 36.08], [-2.11, 3.62, 35.47], [-8.12, 0.79, 35.47], [-0.31, 5.03, 34.89], [-6.32, 2.19, 34.89], [-4.51, 0.83, 34.3], [-10.5, 3.66, 34.3], [-2.7, 2.19, 33.7], [-8.69, 5.03, 33.7], [-0.9, 0.79, 33.12], [-6.9, 3.62, 33.12], [-11.08, 2.22, 32.51], [-5.05, 4.94, 32.58], [-3.25, 3.52, 31.9], [-9.31, 0.81, 31.9], [-1.43, 4.97, 31.35], [-7.52, 2.28, 31.22], [-11.64, 3.61, 30.71], [-5.73, 0.7, 30.87], [-9.96, 5.21, 30.03], [-3.88, 1.95, 30.26], [-2.09, 0.6, 29.5], [-8.05, 3.93, 29.42], [-0.54, 2.36, 28.84], [-6.04, 5.21, 28.88], [-10.69, 0.95, 28.2], [-4.63, 3.17, 28.42], [-9.33, 2.82, 27.89], [-2.27, 4.16, 28.07], [-5.79, 1.52, 27.46]], "relaxed_positions_A": [[-6.03, 4.23, 6.87], [-4.01, 5.64, 7.9], [-6.0, 3.03, 8.13], [-4.04, 2.67, 8.05], [-6.03, 4.16, 9.54], [-6.05, 1.24, 9.39], [-4.0, 2.82, 10.9], [-5.95, 0.08, 10.85], [-4.06, 5.61, 10.85], [-6.04, 1.34, 12.27], [-6.03, 4.17, 12.3], [-3.99, 5.66, 13.7], [-5.96, 2.89, 13.7], [-4.06, 2.77, 13.7], [-6.03, 4.17, 15.09], [-6.04, 1.34, 15.13], [-4.0, 2.83, 16.53], [-5.96, 0.05, 16.53], [-4.05, 5.6, 16.53], [-6.04, 1.34, 17.92], [-6.03, 4.17, 17.96], [-3.99, 5.66, 19.35], [-5.96, 2.89, 19.35], [-4.06, 2.77, 19.35], [-6.04, 4.15, 20.72], [-6.05, 1.33, 20.82], [-4.04, 2.8, 22.15], [-5.94, 0.03, 22.24], [-4.04, 5.59, 22.2], [-6.03, 1.21, 23.65], [-6.03, 4.1, 23.49], [-4.06, 5.65, 25.15], [-6.12, 2.96, 24.98], [-3.93, 2.73, 24.93], [-6.08, 4.27, 26.14], [-2.03, 4.23, 6.87], [-0.0, 5.64, 7.9], [-2.0, 3.03, 8.13], [-0.04, 2.67, 8.05], [-2.03, 4.16, 9.54], [-2.04, 1.24, 9.39], [0.0, 2.82, 10.9], [-1.94, 0.08, 10.85], [-0.06, 5.61, 10.85], [-2.04, 1.34, 12.27], [-2.03, 4.17, 12.3], [0.01, 5.66, 13.7], [-1.95, 2.89, 13.7], [-0.06, 2.77, 13.7], [-2.03, 4.17, 15.09], [-2.04, 1.34, 15.13], [0.0, 2.83, 16.53], [-1.96, 0.05, 16.53], [-0.05, 5.6, 16.53], [-2.04, 1.34, 17.92], [-2.03, 4.17, 17.96], [0.01, 5.66, 19.35], [-1.95, 2.89, 19.35], [-0.06, 2.77, 19.35], [-2.03, 4.17, 20.72], [-2.03, 1.35, 20.82], [-0.01, 2.81, 22.13], [-1.94, 0.07, 22.2], [-0.05, 5.6, 22.19], [-2.0, 1.23, 23.69], [-2.01, 4.12, 23.47], [-11.97, 5.6, 25.22], [-2.08, 2.98, 24.84], [-0.02, 2.67, 24.96], [-2.0, 4.28, 26.14], [-10.03, 4.23, 6.87], [-8.01, 5.64, 7.9], [-10.0, 3.03, 8.13], [-8.04, 2.67, 8.05], [-10.03, 4.16, 9.54], [-10.05, 1.24, 9.39], [-8.0, 2.82, 10.9], [-9.95, 0.08, 10.85], [-8.06, 5.61, 10.85], [-10.04, 1.34, 12.27], [-10.04, 4.17, 12.3], [-7.99, 5.66, 13.7], [-9.96, 2.89, 13.7], [-8.06, 2.77, 13.7], [-10.04, 4.17, 15.09], [-10.04, 1.34, 15.13], [-8.0, 2.83, 16.53], [-9.97, 0.05, 16.53], [-8.06, 5.6, 16.53], [-10.04, 1.34, 17.92], [-10.04, 4.17, 17.96], [-7.99, 5.66, 19.35], [-9.96, 2.89, 19.35], [-8.06, 2.77, 19.35], [-10.04, 4.16, 20.75], [-10.04, 1.34, 20.82], [-7.98, 2.8, 22.16], [-9.95, 0.05, 22.18], [-8.09, 5.58, 22.21], [-10.04, 1.25, 23.68], [-10.07, 4.18, 23.6], [-8.06, 5.62, 25.25], [-10.1, 2.9, 24.85], [-8.01, 2.65, 24.92], [-9.92, 3.87, 26.35], [-1.76, 4.35, 50.69], [-11.5, 4.89, 49.94], [-5.7, 1.33, 49.8], [-9.4, 3.74, 49.92], [-3.16, 0.37, 49.79], [-7.52, 5.22, 49.28], [-1.75, 2.41, 49.16], [-11.82, 1.12, 48.63], [-5.86, 3.54, 48.63], [-9.92, 2.38, 48.06], [-4.0, 4.86, 47.91], [-8.26, 0.81, 47.38], [-2.21, 3.58, 47.21], [-6.46, 2.2, 46.76], [-0.38, 5.14, 46.83], [-10.61, 3.64, 46.19], [-4.66, 0.72, 46.21], [-8.84, 5.07, 45.59], [-2.87, 2.14, 45.52], [-7.02, 3.65, 44.97], [-1.02, 0.81, 44.97], [-5.22, 5.05, 44.39], [-11.23, 2.22, 44.39], [-9.42, 0.86, 43.8], [-3.41, 3.69, 43.8], [-7.6, 2.22, 43.2], [-1.59, 5.05, 43.2], [-5.81, 0.81, 42.62], [-11.8, 3.65, 42.62], [-3.98, 2.22, 42.02], [-9.97, 5.05, 42.02], [-8.18, 3.61, 41.41], [-2.18, 0.77, 41.41], [-6.37, 5.05, 40.81], [-0.38, 2.22, 40.81], [-4.55, 3.65, 40.2], [-10.56, 0.81, 40.2], [-2.75, 5.05, 39.62], [-8.76, 2.22, 39.62], [-6.95, 0.86, 39.03], [-0.94, 3.69, 39.03], [-5.14, 2.22, 38.43], [-11.13, 5.05, 38.43], [-3.34, 0.81, 37.85], [-9.34, 3.65, 37.85], [-1.51, 2.22, 37.25], [-7.51, 5.05, 37.25], [-5.71, 3.61, 36.64], [-11.72, 0.77, 36.64], [-3.9, 5.05, 36.05], [-9.91, 2.22, 36.05], [-2.08, 3.65, 35.44], [-8.09, 0.81, 35.44], [-0.29, 5.05, 34.85], [-6.3, 2.22, 34.85], [-4.48, 0.86, 34.26], [-10.48, 3.69, 34.26], [-2.67, 2.22, 33.67], [-8.66, 5.05, 33.67], [-0.87, 0.81, 33.09], [-6.87, 3.65, 33.09], [-11.05, 2.25, 32.48], [-5.0, 4.96, 32.55], [-3.21, 3.54, 31.84], [-9.27, 0.84, 31.86], [-1.39, 5.03, 31.3], [-7.48, 2.31, 31.21], [-11.58, 3.67, 30.68], [-5.68, 0.74, 30.85], [-9.92, 5.25, 29.99], [-3.85, 1.98, 30.21], [-2.05, 0.65, 29.42], [-8.01, 3.98, 29.4], [-0.49, 2.42, 28.83], [-6.03, 5.26, 28.86], [-10.65, 1.0, 28.13], [-4.62, 3.2, 28.37], [-9.23, 2.84, 27.86], [-2.23, 4.14, 28.04], [-5.82, 1.57, 27.43]], "largest_force_eV_per_A": 0.019}, "notes_on_the_results": {"warnings": ["BaTiO₃'s bare levels, and so the dipole, are those of its partly filled plane, and may be far from a real surface's. So may the line-up, where the crystals hardly bond.", "ZnGeP₂'s bare levels, and so the dipole, are those of its partly filled plane, and may be far from a real surface's. So may the line-up, where the crystals hardly bond.", "The joined cell has rearranged, moving an atom of P in ZnGeP₂ by 1.3 Å, and another search could end elsewhere.", "The crystals have begun to react or mix, and the values include that. These atoms have lost at least half of their shortest bonds to their own crystal, and are bonded to the other: 1 P of ZnGeP₂ (from Zn to Ti)."]}, "run_times": ["structure search with the learned potential PET-MAD and D3 (185 atoms): 973 s on 16 vCPUs (AMD EPYC).", "r²SCAN+rVV10 potentials and edges of a bulk crystal in our DFT code, 2 runs (5 to 8 atoms): 5 to 8 s each on 16 vCPUs (AMD EPYC, Intel Xeon).", "HSE06 band edges of a bulk crystal in our DFT code, 2 runs (5 to 8 atoms): 6 to 21 s each on 16 vCPUs (AMD EPYC).", "r²SCAN+rVV10 relaxation of a slab in our DFT code, 5 runs (80 to 185 atoms): 128 to 2,490 s each on 16 vCPUs (Intel Xeon).", "r²SCAN+rVV10 single point of a slab in our DFT code, 5 runs (80 to 185 atoms): 48 to 369 s each on 16 vCPUs (Intel Xeon)."]}